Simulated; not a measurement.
{"property": "segregation of a dopant, solute or vacancy to a planar fault", "host": "Pt", "host_structure": "fcc", "fault": "top of the slip by 1/6[1 1 -2] on (1 1 1)", "guest": "Re on a site of Pt", "series": ["Guests on sites of Pt at the top of the slip by 1/6[1 1 -2] on (1 1 1) in fcc Pt"], "definition": "A segregation energy is that of the cell with the guest at a site, less that with it at the reference, 10.3 Å from the fault's middle. A negative one means that the fault binds the guest. The crystal has slipped by 0.88 of the vector, where its energy is highest, so a negative one lowers the barrier to slip.", "method": "r²SCAN, with plane waves and PAW, in a fixed periodic cell of 120 sites, in which the faults lie 23 Å apart and the guest 9.7 Å from its images. The learned potential PET-MAD, which knows no charge, relaxed 15 starts, with the guest or its neighbours pushed off each site. r²SCAN relaxed every atom, from each ideal site, keeping each start's symmetry, with each atomic plane's centre held sideways. The plane waves faded out smoothly about a cutoff of 570 eV, with Gaussian smearing of 0.2 eV, and energies are taken to zero width. It was relaxed on 4×4×1 k-points, and its energy is on 7×7×2. The DFT code's search for lower electronic states ran on each final structure, on the coarser mesh, and included magnetic ones. PBEsol and RPBE repeated the main sites as single points on r²SCAN's structures, at 330 and 330 eV. The structures were scaled by 0.994 for PBEsol and 1.013 for RPBE, which brings the pure host to that functional's own volume. There is no spin–orbit coupling, and no vibration or temperature. Neighbours are listed out to 3.40 Å, or to 1.22 times the nearest one's distance if that is more.", "known_errors": "These segregation energies haven't been checked against measurements. Wider or longer cells, or denser k-meshes, moved the energies of ten substitutional solutes in nonmagnetic elemental metals by 0.005 eV (5%) on average, and at most by 0.02. Larger cells weren't tried in compounds. A search with three times the starts and no symmetry changed one of 13 cases drawn at random, none of them an interstitial, by over 0.01 eV. That was Ni in TiN, by 0.06, which can leave its site in several directions. A metal's expansion is an estimate, corrected by the finer mesh's stress and a guessed stiffness, and can differ by 0.05 Å from its relaxed structure's.", "doubts": ["Some of these results are doubtful; see the notes after them."], "segregation_energy_on_the_site_nearest_the_fault's_middle_eV": {"r2SCAN": -0.012, "PBEsol": -0.02, "RPBE": -0.011}, "agreement": "The methods agree on the sign. They span 0.009, or 63% of their mean size.", "lowest_site_near_the_fault": {"height_ang": -5.74, "segregation_energy_eV": {"r2SCAN": -0.04, "PBEsol": -0.042, "RPBE": -0.039}}, "sites": [{"height_ang": -1.17, "segregation_energy_eV": {"r2SCAN": -0.012, "PBEsol": -0.02, "RPBE": -0.011}, "r2SCAN": {"without_the_guest": {"neighbours_ang": "8 Pt at 2.787, 3 Pt at 2.806, 1 Pt at 2.950", "bader_charge_e": -0.01}, "neighbours_ang": "5 Pt at 2.721, 2 Pt at 2.741, 2 Pt at 2.753, 2 Pt at 2.770, 1 Pt at 2.860", "move_off_the_site_ang": 0.04, "bader_charge_e": 0.99, "segregation_on_the_coarser_mesh_eV": 0.007}}, {"height_ang": -3.47, "segregation_energy_eV": {"r2SCAN": -0.002, "PBEsol": -0.016, "RPBE": -0.008}, "r2SCAN": {"without_the_guest": {"neighbours_ang": "3 Pt at 2.782, 6 Pt at 2.787, 3 Pt at 2.806", "bader_charge_e": 0.01}, "neighbours_ang": "7 Pt at 2.738, 5 Pt at 2.743", "move_off_the_site_ang": 0.03, "bader_charge_e": 1.01, "segregation_on_the_coarser_mesh_eV": 0.002}}, {"height_ang": -5.74, "segregation_energy_eV": {"r2SCAN": -0.04, "PBEsol": -0.042, "RPBE": -0.039}, "r2SCAN": {"without_the_guest": {"neighbours_ang": "6 Pt at 2.784, 6 Pt at 2.787", "bader_charge_e": 0.0}, "neighbours_ang": "3 Pt at 2.721, 3 Pt at 2.735, 6 Pt at 2.741", "move_off_the_site_ang": 0.01, "bader_charge_e": 1.01, "segregation_on_the_coarser_mesh_eV": -0.048}}, {"height_ang": -8.01, "segregation_energy_eV": {"r2SCAN": -0.016}, "r2SCAN": {"without_the_guest": {"neighbours_ang": "12 Pt at 2.786", "bader_charge_e": 0.0}, "neighbours_ang": "6 Pt at 2.728, 6 Pt at 2.743", "move_off_the_site_ang": 0.0, "bader_charge_e": 1.01, "segregation_on_the_coarser_mesh_eV": -0.023}}, {"height_ang": -10.29, "role": "the reference", "stands_at_eV": 0.0, "r2SCAN": {"without_the_guest": {"neighbours_ang": "12 Pt at 2.787", "bader_charge_e": 0.0}, "neighbours_ang": "6 Pt at 2.730, 5 Pt at 2.741, 1 Pt at 2.746", "move_off_the_site_ang": 0.0, "bader_charge_e": 1.0}}], "change_in_the_fault's_energy_for_each_percent_of_those_sites_mJ_per_m2": {"about": "It's an estimate for dilute guests spread at random, with no segregation. One part sums the energies on the 6 atomic planes of Pt nearest the fault, and is uncertain by about 2.3, from the reference alone. The other is from the fault's own stress, as each per cent changes the lattice by −0.023%, taken as alike along all axes.", "r2SCAN": -3.6, "its_parts": {"from_the_sites": -2.6, "from_the_lattice": -1.0}}, "relaxation_volume_at_the_reference_from_the_cell's_pressure_r2SCAN_ang3": -1.1, "clean_fault_r2SCAN": {"energy_mJ_per_m2": 338, "expansion_along_the_normal_ang": 0.09, "volume_for_each_site_ang3": 15.37}, "perfect_crystal_r2SCAN": {"space_group": "Fm-3m (225)", "unstrained_cell_to_which_the_indices_refer": {"a_ang": 3.942, "b_ang": 3.942, "c_ang": 3.942, "alpha": 90.0, "beta": 90.0, "gamma": 90.0}, "bulk_modulus_at_fixed_shape_and_sites_GPa": 271}, "structures_r2SCAN": {"about": "The atoms are those nearest the guest, in Å from it, with z along the fault's normal.", "cell_ang": [[8.361, -4.827, 0.0], [0.0, 9.655, 0.0], [-0.167, 1.513, 22.847]], "at_a_height_of_-1.17_ang": ["Re 0.000 0.000 0.000", "Pt -1.336 -0.772 -2.237", "Pt 1.250 -0.866 2.257", "Pt -0.123 1.515 2.259", "Pt -1.331 -2.374 -0.017", "Pt -2.722 0.032 -0.015", "Pt 0.033 1.593 -2.229", "Pt 1.396 -0.768 -2.231", "Pt -1.350 2.399 -0.010", "Pt 1.404 -2.369 -0.014", "Pt 1.407 2.384 0.010", "Pt 2.771 0.025 0.008", "Pt -1.503 -0.870 2.272", "Pt 2.678 1.546 2.343", "Pt -2.791 1.646 -2.315", "Pt 0.031 -3.242 -2.317", "Pt 2.849 1.644 -2.304", "Pt -0.149 -3.320 2.326", "Pt -2.949 1.529 2.328", "Pt -0.133 -0.079 4.606", "Pt 4.041 -0.887 2.327", "Pt 1.254 3.944 2.327", "Pt -4.139 -2.391 -0.015", "Pt -4.135 -0.771 -2.311", "Pt -2.734 -3.198 -2.312", "Pt -1.367 0.823 -4.542", "Pt 2.630 -3.303 2.316", "Pt -1.545 3.927 2.318", "Pt 0.031 -1.598 -4.544", "Pt -4.155 2.444 -0.014"], "at_the_reference": ["Re 0.000 0.000 0.000", "Pt -0.001 1.576 -2.226", "Pt 1.366 0.785 2.227", "Pt -1.367 0.785 2.228", "Pt 1.366 -0.792 -2.228", "Pt -0.001 -1.583 2.226", "Pt -1.368 -0.793 -2.228", "Pt 1.371 2.373 0.002", "Pt -1.372 2.372 0.002", "Pt 2.741 -0.004 0.000", "Pt -2.742 -0.004 0.001", "Pt 1.370 -2.378 -0.001", "Pt -1.372 -2.378 -0.001", "Pt 2.818 1.626 -2.284", "Pt -2.819 1.625 -2.284", "Pt -0.001 3.254 2.285", "Pt 2.819 -1.630 2.285", "Pt -2.820 -1.631 2.285", "Pt -0.001 -3.259 -2.284", "Pt 1.396 -0.810 4.523", "Pt -0.001 1.611 4.525", "Pt -1.398 -0.810 4.524", "Pt -1.402 3.997 -2.268", "Pt -1.398 0.804 -4.526", "Pt 1.397 0.804 -4.526", "Pt 2.762 3.211 2.269", "Pt 4.163 0.784 2.269", "Pt -2.763 3.210 2.269", "Pt 4.164 -0.789 -2.268", "Pt -4.164 0.784 2.269"]}, "notes_on_the_results": {"doubts": ["The two farthest sites differ by 0.016 eV, or 40% of the largest energy near the fault, so the reference is that uncertain."]}, "run_times": ["r²SCAN relaxation of the perfect crystal, in the DFT code (1 atoms): 16 s on 8 vCPUs (AMD EPYC).", "r²SCAN single points of the perfect crystal, in the DFT code (10 atoms): 279 s on 8 vCPUs (AMD EPYC).", "r²SCAN relaxations and single points along a slip, in the DFT code, 2 runs (10 atoms): 552 to 7,448 s each on 16 vCPUs (Intel Xeon, Intel Xeon 6975P-C).", "a search of a guest's sites and forms on the learned potential PET-MAD (120 atoms): 40 s on 16 vCPUs (Intel Xeon).", "r²SCAN runs of the wide cell without a guest, in the DFT code, 2 runs (120 atoms): 583 to 2,115 s each on 16 vCPUs (Intel Xeon 6975P-C).", "r²SCAN relaxation and single point of a guest at one site, in the DFT code, 5 runs (120 atoms): 94 to 103 s each on one H100.", "PBEsol search for the perfect crystal's volume, in the DFT code (1 atoms): 5 s on 8 vCPUs (AMD EPYC).", "PBEsol single points on r²SCAN's structures, in the DFT code, 4 runs (120 atoms): 699 to 2,334 s each on 16 vCPUs (AMD EPYC, AMD EPYC 9755, Intel Xeon).", "RPBE search for the perfect crystal's volume, in the DFT code (1 atoms): 5 s on 8 vCPUs (AMD EPYC).", "RPBE single points on r²SCAN's structures, in the DFT code, 4 runs (120 atoms): 858 to 2,200 s each on 16 vCPUs (AMD EPYC, AMD EPYC 9755, Intel Xeon)."]}